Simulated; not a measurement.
{"formula": "RbCmS2", "space_group": "P6_3/mmc", "property": "effective masses", "method": {"name": "r²SCAN+rVV10 without spin–orbit coupling or phonons, as the bare bands' conductivity masses, averaged over each edge's carriers at 300 K", "program": "The DFT code and BoltzTraP2 26.3.1", "known_error": "We have no test on magnets or on f bands, whose masses depend strongly on the functional."}, "notes": ["A carrier's mass is the harmonic mean over directions.", "The distance to the next band is the least at one k-point, among the states within 0.1 eV of the edge.", "The masses are averaged over magnetic domains.", "The moments are held in their order, which a real crystal may have lost at 300 K. Another order, even of nearly the same energy, can halve or double a heavy mass.", "In reality an actinide's 5f bands are much changed by spin–orbit coupling and by correlation, which are left out, so the figures for any edge that is made of them are only a rough guide.", "The remaining notes are on the crystal's structure and ground state.", "Nearly all the compounds of Cm from which the hull is built are copies of like elements' compounds, so a missing competing phase is likelier than usual.", "The gap in r²SCAN+rVV10 is typically 20 to 30% too narrow, by our tests.", "With spin–orbit coupling a gap in r²SCAN+rVV10 is usually too narrow, so it needn't be nearer the real one than the gap without.", "r²SCAN+rVV10 can choose the wrong magnetic order, or give one to a crystal that really has none."], "structure": {"cell": {"a": 4.126, "c": 15.268}, "sites": [["Rb", "2c", "1/3", "2/3", 0.25], ["Cm", "2a", 0, 0, 0], ["S", "4f", "1/3", "2/3", 0.5986]], "relaxed_in": "r²SCAN+rVV10", "starting_structure": "a guess, made by putting other elements into another crystal's structure, with its cell estimated from like compounds, by learned potentials and a fit to DFT's volumes"}, "values": {"electron_mass_mₑ": 0.67, "electron_masses_by_direction_mₑ": {"in the ab plane": 0.63, "along c": 0.77}, "electron_density_of_states_mass_mₑ": 1.0, "effective_density_of_conduction_states_at_300_K_per_cm3": 2.6e+19, "distance_to_the_next_conduction_band_of_its_spin_eV": 0.0, "hole_mass_mₑ": 1.0, "hole_masses_by_direction_mₑ": {"in the ab plane": 0.68, "along c": 23}, "hole_density_of_states_mass_mₑ": 2.3, "effective_density_of_valence_states_at_300_K_per_cm3": 8.9e+19, "distance_to_the_next_valence_band_of_its_spin_eV": 0.0}, "ground_state": {"method": "r²SCAN+rVV10", "program": "dft", "energy_above_hull_meV_per_atom": 0, "magnetic_order": "antiferromagnetic"}, "notes_on_the_results": {"notes": ["The magnetic cell is twice as large as the crystal's primitive cell. That folds the bands, so the next band can be the same one, brought from another wavevector."]}, "run_times": {"this_property": ["r²SCAN+rVV10 single point with band energies, 6 runs (16 atoms, 150 k-points, spin-polarised): from 54 s (bands at 32 k-points) to 2.6 min (bands at 246 k-points) on 16 vCPUs (Intel Xeon), summing to 12 min.", "BoltzTraP2, band interpolation and Boltzmann transport (16 atoms, 20 bands, 671 irreducible k-points): 16 s on 4 vCPUs (AMD EPYC).", "Together these used 3.3 vCPU-hours."]}}